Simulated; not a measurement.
{"material": "I4/mmm BaO₂(001) on C2/c Ta₂O₅(110)", "family": "junctions of semiconductors and insulators", "design": {"substrate": "Ta2O5", "film": "BaO2", "fit": 1}, "method": "One abrupt interface between two stoichiometric slabs in vacuum, at 0 K, with the film strained to the substrate. Indices are on the axes of each space group's standard setting. Each crystal was relaxed beforehand in r²SCAN+rVV10 in VASP. The learned potential PET-MAD ranked its faces and endings, and with D3 chose the arrangement, and but for magnetic metals and some other magnets set the film's thinning and inner displacements and each slab's far face, which DFT holds as they are. r²SCAN+rVV10 in our DFT code (PAW, 480 eV, dipole correction) relaxed up to 6 Å on each side of the interface, and the same atoms of each slab alone, for up to three pairs of endings. The values are those of the pair with the highest work of separation less the cost of its two cuts, which is the potential's less what the bare slabs gain in DFT. Band edges are those of the unstrained bulk crystals in HSE06, plus any spin–orbit shift from r²SCAN in VASP, lined up by the atoms' potentials in each slab's middle, and followed to the interface along any field there.", "check_against_measurements": {"summary": "The valence offsets were compared with published measurements on 103 pairs, whatever face was measured, and the conduction offsets on 40, many of them derived from measured gaps. They were 0.91 and 0.93 eV off (root mean square). Half of the valence offsets were within 0.38 eV, but 19 missed by over 1 eV, and the worst by 3.9 eV. Sorted afterwards, those with a face that is said to be made neutral by a partly filled plane, or with a warning of a field, did no better than predicting no change, and those with a gap of over 6 eV were about 1.2 eV off. The work and the dipole are unchecked. About a fifth of the library was added after this comparison: most of its magnets, ordered alloys and semimetals, every crystal of over 24 atoms, and those with Pr, Nd or a noble gas.", "properties": {"valence offset": {"bar": "missed, with a mean error in a change of 0.92 eV, against a bar of 0.35 and 1.76 for predicting no change", "least_change_taken_as_resolved": "0.95 eV"}, "conduction offset": {"bar": "missed, with a mean error in a change of 0.70 eV, against a bar of 0.35 and 1.42 for predicting no change", "least_change_taken_as_resolved": "0.95 eV"}}}, "known_limit": "Our DFT code often warns that a k-mesh, which is shifted off Γ, lacks the crystal's symmetry. For 107 bulk crystals with that warning, the HSE06 gaps were within 0.1 eV of VASP's. Its effect on the slabs is untested.", "warnings": ["This is the B form of Ta₂O₅, which is made under pressure, and not the form of usual films.", "Nothing tests how far the two crystals would react in time, or whether this interface could be grown. Other faces, endings or oxygen contents can give very different values."], "substrate": {"formula": "Ta2O5", "space_group": "C2/c", "lattice_lengths_A": [12.798, 4.838, 5.511], "face": "(110)", "cells_in_the_ending": 1, "outer_planes_before_relaxing": "TaO₂, O₂ at 1.0 Å, TaO at 1.4 Å, TaO at 2.2 Å", "on_the_relaxed_bare_face": "each element's outermost atom lies at a depth of 0.0 Å for O and 0.6 Å for Ta", "hse06_gap_eV": 4.69, "r2scan_rvv10_gap_without_spin_orbit_coupling_eV": 3.68, "spin_orbit_coupling_included": true, "bare_ionisation_energy_eV": 7.62, "bare_electron_affinity_eV": 2.94}, "film": {"formula": "BaO2", "space_group": "I4/mmm", "lattice_lengths_A": [3.79, 3.79, 6.813], "face": "(001)", "cells_in_the_ending": 1, "outer_planes_before_relaxing": "O, Ba at 0.7 Å, O at 1.5 Å", "on_the_relaxed_bare_face": "each element's outermost atom lies at a depth of 0.0 Å for O and 0.8 Å for Ba", "note": "The lattice lengths are the unstrained crystal's, and the bare levels the strained film's.", "hse06_gap_eV": 3.86, "r2scan_rvv10_gap_without_spin_orbit_coupling_eV": 2.68, "spin_orbit_coupling_included": true, "bare_ionisation_energy_eV": 5.57, "bare_electron_affinity_eV": 1.72}, "fit": "5 cells of BaO₂(001) on 2 of Ta₂O₅(110), with [110] along [001], in 73.3 Å² and 202 atoms; the film is strained by +3.4% and −1.3% in the plane and −0.2% along its normal", "values": {"valence_offset_eV": 0.44, "conduction_offset_eV": -0.39, "work_of_separation_J_per_m2": 0.93, "shortest_distance_across_A": 2.04, "interface_dipole_eV": -1.61, "alignment": "straddling (type I), with the lower conduction edge in BaO₂ and the higher valence edge in BaO₂"}, "standard_errors": {}, "definitions": {"valence_offset_eV": "The film's valence edge less the substrate's.", "conduction_offset_eV": "The film's conduction edge less the substrate's.", "work_of_separation_J_per_m2": "The energy to part the interface into two relaxed slabs, with the film still strained.", "shortest_distance_across_A": "The shortest distance between an atom of the substrate and one of the film.", "interface_dipole_eV": "How far joining raises the film's levels against the substrate's, from where a common vacuum level puts them."}, "search": ["the learned potential PET-MAD, with D3's dispersion, relaxed 32 placings, and has a work of separation of 0.82 J/m² for this one", "Ta₂O₅ ends, before relaxing and in one cell of its face, in TaO₂, O₂ at 1.0 Å, TaO at 1.4 Å, TaO at 2.2 Å", "BaO₂ ends, before relaxing and in one cell of its face, in O, Ba at 0.7 Å, O at 1.5 Å"], "other_endings": [], "bonding": "shortest distance across 2.04 Å (O–Ta, the film's atom first); contacts within 1.17 times their covalent radii and 0.7 Å of both atoms' shortest: O–Ta 2.7 per nm² at 2.04–2.07 Å, Ba–O 5.5 per nm² at 2.69–2.81 Å", "structure": {"cell_A": [[5.511, 0.0, 0.0], [2.341, 13.31, 0.0], [0.0, 0.0, 51.2]], "symbols": "O Ta O O O Ta O O Ta O O O Ta O O Ta O O O Ta O O Ta O O O Ta O O Ta O O O Ta O O Ta O O O Ta O O Ta O O O Ta O O Ta O O O Ta O O Ta O O O Ta O O Ta O O O Ta O O Ta O O O Ta O O Ta O O O Ta O O Ta O O O Ta O O Ta O O O Ta O O Ta O O O Ta O O Ta O O O Ta O O Ba O O Ba O O Ba O O Ba O O Ba O O Ba O O Ba O O Ba O O Ba O O Ba O O Ba O O Ba O O Ba O O Ba O O Ba O O Ba O O Ba O O Ba O O Ba O O Ba O O Ba O O Ba O O Ba O O Ba O O Ba O O Ba O O Ba O O Ba O O Ba O O Ba O", "substrate_atoms": 112, "positions_from_the_learned_potential_A": [[6.58, 6.51, 6.8], [2.14, 1.62, 7.45], [2.09, 3.45, 6.94], [5.14, 3.93, 7.86], [0.43, 1.41, 7.96], [1.29, 5.0, 8.04], [3.34, 1.76, 8.81], [2.85, 5.63, 8.89], [4.98, 2.69, 9.28], [5.65, 5.96, 9.37], [1.29, 3.52, 9.7], [4.01, 3.86, 10.44], [4.09, 6.01, 10.41], [5.4, 1.19, 10.52], [2.56, 1.56, 11.44], [2.2, 3.44, 11.48], [2.3, 5.55, 11.53], [5.05, 5.79, 12.21], [0.66, 3.41, 12.47], [2.91, 0.2, 12.7], [3.41, 3.61, 12.98], [4.44, 0.91, 13.45], [4.94, 4.32, 13.74], [1.68, 1.1, 13.96], [1.22, 5.38, 14.22], [3.98, 5.64, 14.87], [5.66, 1.09, 14.99], [5.3, 2.97, 15.04], [2.55, 3.3, 15.9], [2.19, 5.18, 15.95], [3.88, 0.64, 16.07], [1.12, 0.89, 16.72], [6.17, 5.17, 16.98], [2.91, 1.96, 17.21], [3.41, 5.37, 17.49], [4.44, 2.66, 17.96], [4.94, 6.08, 18.24], [1.68, 2.86, 18.47], [2.81, 0.49, 18.73], [5.53, 0.73, 19.4], [5.65, 2.84, 19.47], [5.27, 4.71, 19.52], [2.44, 5.03, 20.5], [3.77, 0.24, 20.51], [3.83, 2.43, 20.58], [1.01, 2.73, 21.26], [2.19, 0.28, 21.51], [2.79, 3.53, 21.75], [4.97, 0.54, 22.04], [4.37, 4.5, 22.35], [1.04, 1.14, 22.86], [1.73, 4.71, 23.25], [2.66, 2.26, 23.14], [5.62, 2.57, 23.99], [5.51, 4.49, 23.77], [5.28, 6.51, 24.07], [4.99, 13.17, 6.8], [6.07, 8.28, 7.45], [6.02, 10.1, 6.94], [3.56, 10.58, 7.86], [4.36, 8.06, 7.96], [5.22, 11.66, 8.04], [1.75, 8.42, 8.81], [6.78, 12.28, 8.89], [3.4, 9.35, 9.28], [4.06, 12.61, 9.37], [5.22, 10.18, 9.7], [2.43, 10.51, 10.44], [2.5, 12.66, 10.41], [3.81, 7.84, 10.52], [6.49, 8.22, 11.44], [6.12, 10.09, 11.48], [6.23, 12.2, 11.53], [3.46, 12.44, 12.21], [4.58, 10.07, 12.47], [1.32, 6.85, 12.7], [1.83, 10.27, 12.98], [2.85, 7.56, 13.45], [3.36, 10.97, 13.74], [5.61, 7.76, 13.96], [5.15, 12.04, 14.22], [2.39, 12.29, 14.87], [4.08, 7.75, 14.99], [3.72, 9.63, 15.04], [6.47, 9.96, 15.9], [6.11, 11.84, 15.95], [2.29, 7.29, 16.07], [5.05, 7.55, 16.72], [4.58, 11.83, 16.98], [6.83, 8.61, 17.21], [7.34, 12.02, 17.49], [2.85, 9.32, 17.96], [3.36, 12.73, 18.24], [5.61, 9.52, 18.47], [6.73, 7.14, 18.73], [3.97, 7.39, 19.38], [4.08, 9.52, 19.47], [3.7, 11.38, 19.54], [6.4, 11.72, 20.51], [2.23, 6.88, 20.47], [2.29, 9.07, 20.52], [5.0, 9.41, 21.23], [6.14, 6.9, 21.43], [6.86, 10.22, 21.72], [3.4, 7.23, 22.0], [2.95, 11.05, 22.38], [5.04, 7.83, 22.72], [5.87, 11.38, 23.2], [6.69, 8.92, 23.07], [4.25, 9.19, 24.03], [4.19, 11.11, 23.76], [3.71, 13.05, 24.13], [7.21, 10.44, 44.4], [4.46, 10.44, 43.64], [7.22, 10.45, 42.9], [4.46, 10.45, 41.02], [7.21, 10.45, 40.28], [4.47, 10.45, 39.54], [7.22, 10.45, 37.63], [4.47, 10.45, 36.88], [7.22, 10.45, 36.14], [4.46, 10.45, 34.23], [7.22, 10.45, 33.48], [4.47, 10.45, 32.74], [7.22, 10.45, 30.83], [4.44, 10.43, 30.11], [7.18, 10.45, 29.34], [4.36, 10.29, 26.96], [7.12, 10.41, 26.66], [4.02, 11.13, 25.8], [4.37, 13.1, 44.4], [7.13, 13.1, 43.64], [4.38, 13.11, 42.9], [7.13, 13.11, 41.02], [4.37, 13.11, 40.28], [7.14, 13.11, 39.54], [4.38, 13.11, 37.63], [7.14, 13.11, 36.88], [4.38, 13.11, 36.14], [7.14, 13.11, 34.23], [4.38, 13.11, 33.48], [7.14, 13.11, 32.74], [4.38, 13.11, 30.83], [7.12, 13.11, 30.1], [4.33, 13.08, 29.36], [7.03, 13.01, 27.57], [1.99, 0.08, 26.81], [6.91, 13.02, 26.09], [1.87, 5.12, 44.4], [4.62, 5.12, 43.64], [1.87, 5.12, 42.9], [4.62, 5.13, 41.02], [1.87, 5.12, 40.28], [4.63, 5.13, 39.54], [1.87, 5.13, 37.63], [4.63, 5.13, 36.88], [1.88, 5.13, 36.14], [4.63, 5.13, 34.23], [1.88, 5.13, 33.48], [4.63, 5.13, 32.74], [1.87, 5.13, 30.83], [4.65, 5.12, 30.12], [1.9, 5.15, 29.35], [4.88, 5.07, 26.97], [2.07, 5.15, 26.71], [4.55, 4.59, 25.62], [4.71, 2.46, 44.4], [1.95, 2.46, 43.64], [4.71, 2.46, 42.9], [1.95, 2.47, 41.02], [4.71, 2.46, 40.28], [1.96, 2.47, 39.54], [4.71, 2.47, 37.63], [1.96, 2.47, 36.88], [4.71, 2.47, 36.14], [1.96, 2.47, 34.23], [4.71, 2.47, 33.48], [1.96, 2.47, 32.74], [4.71, 2.47, 30.83], [1.96, 2.47, 30.12], [4.73, 2.5, 29.35], [2.06, 2.63, 27.6], [4.75, 2.25, 26.65], [1.94, 2.59, 26.13], [4.54, 7.78, 44.4], [1.79, 7.78, 43.64], [4.54, 7.78, 42.9], [1.78, 7.79, 41.02], [4.54, 7.79, 40.28], [1.79, 7.79, 39.54], [4.55, 7.79, 37.63], [1.79, 7.79, 36.88], [4.55, 7.79, 36.14], [1.79, 7.79, 34.23], [4.55, 7.79, 33.48], [1.79, 7.79, 32.74], [4.55, 7.79, 30.83], [1.79, 7.79, 30.05], [4.55, 7.78, 29.33], [1.82, 7.77, 27.5], [4.57, 7.72, 26.34], [1.82, 7.78, 26.01]], "relaxed_positions_A": [[6.58, 6.51, 6.8], [2.14, 1.62, 7.45], [2.09, 3.45, 6.94], [5.14, 3.93, 7.86], [0.43, 1.41, 7.96], [1.29, 5.0, 8.04], [3.34, 1.76, 8.81], [2.85, 5.63, 8.89], [4.98, 2.69, 9.28], [5.65, 5.96, 9.37], [1.29, 3.52, 9.7], [4.01, 3.86, 10.44], [4.09, 6.01, 10.41], [5.4, 1.19, 10.52], [2.56, 1.56, 11.44], [2.2, 3.44, 11.48], [2.3, 5.55, 11.53], [5.05, 5.79, 12.21], [0.66, 3.41, 12.47], [2.91, 0.2, 12.7], [3.41, 3.61, 12.98], [4.44, 0.91, 13.45], [4.94, 4.32, 13.74], [1.68, 1.1, 13.96], [1.22, 5.38, 14.22], [3.98, 5.64, 14.87], [5.66, 1.09, 14.99], [5.3, 2.97, 15.04], [2.55, 3.3, 15.9], [2.19, 5.18, 15.95], [3.88, 0.64, 16.07], [1.12, 0.89, 16.72], [6.17, 5.17, 16.98], [2.91, 1.96, 17.21], [3.41, 5.37, 17.49], [4.44, 2.66, 17.96], [4.94, 6.08, 18.24], [1.68, 2.86, 18.47], [2.81, 0.49, 18.73], [5.54, 0.74, 19.39], [5.65, 2.85, 19.47], [5.28, 4.72, 19.53], [2.45, 5.04, 20.49], [3.77, 0.24, 20.51], [3.83, 2.43, 20.57], [1.02, 2.72, 21.25], [2.21, 0.29, 21.52], [2.8, 3.54, 21.75], [4.99, 0.54, 22.03], [4.38, 4.5, 22.34], [1.04, 1.16, 22.87], [1.72, 4.71, 23.23], [2.67, 2.28, 23.15], [5.63, 2.57, 23.98], [5.52, 4.51, 23.77], [5.27, 6.51, 24.09], [4.99, 13.17, 6.8], [6.07, 8.28, 7.45], [6.02, 10.1, 6.94], [3.56, 10.58, 7.86], [4.36, 8.06, 7.96], [5.22, 11.66, 8.04], [1.75, 8.42, 8.81], [6.78, 12.28, 8.89], [3.4, 9.35, 9.28], [4.06, 12.61, 9.37], [5.22, 10.18, 9.7], [2.43, 10.51, 10.44], [2.5, 12.66, 10.41], [3.81, 7.84, 10.52], [6.49, 8.22, 11.44], [6.12, 10.09, 11.48], [6.23, 12.2, 11.53], [3.46, 12.44, 12.21], [4.58, 10.07, 12.47], [1.32, 6.85, 12.7], [1.83, 10.27, 12.98], [2.85, 7.56, 13.45], [3.36, 10.97, 13.74], [5.61, 7.76, 13.96], [5.15, 12.04, 14.22], [2.39, 12.29, 14.87], [4.08, 7.75, 14.99], [3.72, 9.63, 15.04], [6.47, 9.96, 15.9], [6.11, 11.84, 15.95], [2.29, 7.29, 16.07], [5.05, 7.55, 16.72], [4.58, 11.83, 16.98], [6.83, 8.61, 17.21], [7.34, 12.02, 17.49], [2.85, 9.32, 17.96], [3.36, 12.73, 18.24], [5.61, 9.52, 18.47], [6.73, 7.14, 18.73], [3.98, 7.39, 19.38], [4.08, 9.52, 19.48], [3.7, 11.39, 19.54], [6.41, 11.72, 20.49], [2.23, 6.88, 20.47], [2.29, 9.08, 20.52], [5.01, 9.4, 21.23], [6.15, 6.92, 21.45], [6.86, 10.22, 21.72], [3.42, 7.23, 21.99], [2.95, 11.05, 22.38], [5.04, 7.84, 22.74], [5.86, 11.38, 23.18], [6.7, 8.92, 23.08], [4.27, 9.2, 24.05], [4.18, 11.12, 23.77], [3.71, 13.06, 24.13], [7.21, 10.43, 44.39], [4.46, 10.43, 43.63], [7.22, 10.43, 42.89], [4.46, 10.44, 41.01], [7.21, 10.43, 40.26], [4.47, 10.44, 39.53], [7.22, 10.44, 37.62], [4.47, 10.44, 36.87], [7.22, 10.44, 36.13], [4.47, 10.44, 34.22], [7.22, 10.44, 33.47], [4.47, 10.44, 32.73], [7.22, 10.44, 30.82], [4.44, 10.43, 30.09], [7.18, 10.43, 29.34], [4.37, 10.29, 26.94], [7.12, 10.4, 26.65], [3.99, 11.13, 25.8], [4.38, 13.09, 44.39], [7.13, 13.09, 43.63], [4.38, 13.09, 42.89], [7.13, 13.1, 41.01], [4.38, 13.09, 40.26], [7.14, 13.1, 39.53], [4.38, 13.1, 37.62], [7.14, 13.1, 36.87], [4.38, 13.1, 36.13], [7.14, 13.1, 34.22], [4.38, 13.1, 33.47], [7.14, 13.1, 32.73], [4.38, 13.1, 30.82], [7.12, 13.1, 30.09], [4.33, 13.06, 29.35], [7.05, 12.98, 27.54], [2.01, 0.07, 26.81], [6.92, 12.99, 26.06], [1.87, 5.1, 44.39], [4.63, 5.1, 43.63], [1.87, 5.11, 42.89], [4.62, 5.11, 41.01], [1.87, 5.11, 40.26], [4.63, 5.11, 39.53], [1.88, 5.11, 37.62], [4.63, 5.11, 36.87], [1.88, 5.11, 36.13], [4.63, 5.11, 34.22], [1.88, 5.11, 33.47], [4.63, 5.11, 32.73], [1.88, 5.11, 30.82], [4.66, 5.11, 30.1], [1.91, 5.13, 29.34], [4.9, 5.06, 26.98], [2.08, 5.14, 26.69], [4.6, 4.56, 25.62], [4.71, 2.44, 44.39], [1.95, 2.44, 43.63], [4.71, 2.44, 42.89], [1.95, 2.45, 41.01], [4.71, 2.45, 40.26], [1.96, 2.45, 39.53], [4.71, 2.45, 37.62], [1.96, 2.45, 36.87], [4.72, 2.45, 36.13], [1.96, 2.45, 34.22], [4.72, 2.45, 33.47], [1.96, 2.45, 32.73], [4.71, 2.45, 30.82], [1.96, 2.46, 30.11], [4.76, 2.48, 29.34], [2.09, 2.63, 27.57], [4.77, 2.23, 26.64], [1.95, 2.58, 26.1], [4.54, 7.76, 44.39], [1.79, 7.76, 43.63], [4.54, 7.77, 42.89], [1.79, 7.77, 41.01], [4.54, 7.77, 40.26], [1.79, 7.77, 39.53], [4.55, 7.77, 37.62], [1.79, 7.78, 36.87], [4.55, 7.77, 36.13], [1.79, 7.77, 34.22], [4.55, 7.78, 33.47], [1.79, 7.77, 32.73], [4.55, 7.77, 30.82], [1.79, 7.78, 30.04], [4.56, 7.77, 29.32], [1.82, 7.75, 27.48], [4.56, 7.72, 26.39], [1.82, 7.77, 26.0]], "largest_force_eV_per_A": 0.022}, "run_times": ["structure search with the learned potential PET-MAD and D3 (202 atoms): 462 s on 16 vCPUs (AMD EPYC).", "r²SCAN+rVV10 potentials and edges of a bulk crystal in our DFT code, 2 runs (3 to 14 atoms): 4 to 9 s each on 16 vCPUs (Intel Xeon).", "HSE06 band edges of a bulk crystal in our DFT code, 2 runs (3 to 14 atoms): 8 to 10 s each on 16 vCPUs (AMD EPYC).", "r²SCAN+rVV10 relaxation of a slab in our DFT code, 3 runs (90 to 202 atoms): 82 to 658 s each on 16 vCPUs (AMD EPYC).", "r²SCAN+rVV10 single point of a slab in our DFT code, 3 runs (90 to 202 atoms): 31 to 182 s each on 16 vCPUs (AMD EPYC)."]}